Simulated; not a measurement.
{"material": "P6/mmm ZrB₂(10-11) on P-4m2 AlInP₂(112) [zincblende (110)]", "family": "metals on semiconductors and insulators", "design": {"substrate": "AlInP2", "film": "ZrB2", "fit": 1}, "method": "One abrupt interface between two stoichiometric slabs in vacuum, at 0 K, with the film strained to the substrate. Indices are on the axes of each space group's standard setting. Each crystal was relaxed beforehand in r²SCAN+rVV10 in VASP. The learned potential PET-MAD ranked its faces and endings, and with D3 chose the arrangement, and but for magnetic metals and some other magnets set the film's thinning and inner displacements and each slab's far face, which DFT holds as they are. r²SCAN+rVV10 in our DFT code (PAW, 480 eV, dipole correction) relaxed up to 6 Å on each side of the interface, and the same atoms of each slab alone, for up to three pairs of endings. The values are those of the pair with the highest work of separation less the cost of its two cuts, which is the potential's less what the bare slabs gain in DFT. Band edges are those of the unstrained bulk crystals in HSE06, plus any spin–orbit shift from r²SCAN in VASP, lined up by the atoms' potentials in each slab's middle, and followed to the interface along any field there.", "check_against_measurements": {"summary": "The barriers were compared with published measurements on 249 pairs, whatever face was measured and with a pair's two barriers related by its measured gap, and were 0.45 eV off for electrons and 0.53 for holes (root mean square), with the largest misses on wide gaps. Their differences between two substrates under one metal beat predicting none, though for electrons only narrowly without the gaps of over 5 eV, but those between two metals on one substrate didn't: they were 0.44 eV off against 0.38, though 70% of those measured at 0.2 eV or more had the right sign. The works were compared with those of 62 pairs, mostly from liquid drops on ceramics or glass and then raised by 28% (the median by which the solid metals' calculated surface energies exceed their liquids' measured surface tensions), and were 0.76 J/m² too high on average, most of all on nitrides, SiC and diamond, and their differences were worse than predicting none (1.04 against 0.54 J/m²). The dipole is unchecked. Where two metals' barriers were calculated to differ by 0.65 eV or more, the measured difference was typically a third of that, so a ranking of metals is the calculation's, and may not hold in real contacts. The 25 electron barriers that were calculated at 0.6 eV or less, with 1.5 eV or more for holes, were 0.5 eV too low on average. About a fifth of the library was added after this comparison: most of its magnets, ordered alloys and semimetals, every crystal of over 24 atoms, and those with Pr, Nd or a noble gas. Eleven electron barriers with those metals, seven of them Cr's, were then 0.77 eV off, or 0.43 without Cr on BN, which was 2.2 eV too low. Three more were stopped unfinished.", "properties": {"electron barrier": {"bar": "missed, with an error in a change of substrate of 0.63 eV, against a bar of 0.40 and 1.31 for predicting no change", "least_change_taken_as_resolved": "0.65 eV"}, "hole barrier": {"bar": "missed, with an error in a change of substrate of 0.80 eV, against a bar of 0.40 and 1.71 for predicting no change", "least_change_taken_as_resolved": "0.8 eV"}}, "failed": {"a barrier's change between two metals on one substrate": "an error of 0.44 eV, against a bar of 0.40 and 0.38 for predicting no change", "work of separation": "an error in a change of 1.04 J/m², against a bar of 0.45 and 0.54 for predicting no change"}}, "known_limit": "Against measurements of liquid metals on crystals with a gap, this method's works of separation did worse than predicting no change. They are those of ideal, clean faces, and can be many times the measured ones, above all on diamond, SiC and nitrides.", "warnings": ["AlInP₂ is a small ordered cell, which stands for a crystal whose mixed atoms are usually disordered. Its gap and band edges may differ from a random one's by a few tenths of an eV.", "Nothing tests how far the two crystals would react in time, or whether this interface could be grown. Other faces, endings or oxygen contents can give very different values."], "substrate": {"formula": "AlInP2", "space_group": "P-4m2", "lattice_lengths_A": [4.0, 4.0, 5.688], "face": "(112)", "cells_in_the_ending": 1, "outer_planes_before_relaxing": "AlInP₂, AlInP₂ at 2.1 Å", "on_the_relaxed_bare_face": "each element's outermost atom lies at a depth of 0.0 Å for P, 0.7 Å for In and 0.8 Å for Al", "hse06_gap_eV": 2.19, "r2scan_rvv10_gap_without_spin_orbit_coupling_eV": 1.84, "spin_orbit_coupling_included": true, "bare_ionisation_energy_eV": 5.84, "bare_electron_affinity_eV": 3.65}, "film": {"formula": "ZrB2", "space_group": "P6/mmm", "lattice_lengths_A": [3.165, 3.165, 3.547], "face": "(10-11)", "cells_in_the_ending": 1, "outer_planes_before_relaxing": "B, Zr at 0.4 Å, B at 0.7 Å, B at 2.2 Å", "on_the_relaxed_bare_face": "each element's outermost atom lies at a depth of 0.0 Å for B and 0.2 Å for Zr", "note": "The lattice lengths are the unstrained crystal's, and the bare levels the strained film's.", "bare_work_function_eV": 4.2}, "fit": "6 cells of ZrB₂(10-11) on 2 of AlInP₂(112), with [1-210] along [20-1], in 90.7 Å² and 180 atoms; the film is strained by +3.5% and +3.1% in the plane and −0.5% along its normal", "values": {"electron_barrier_eV": 0.86, "hole_barrier_eV": 1.33, "work_of_separation_J_per_m2": 1.95, "shortest_distance_across_A": 1.96, "interface_dipole_eV": -0.31}, "standard_errors": {}, "definitions": {"electron_barrier_eV": "The substrate's conduction edge less the Fermi level.", "hole_barrier_eV": "The Fermi level less the substrate's valence edge.", "work_of_separation_J_per_m2": "The energy to part the interface into two relaxed slabs, with the film still strained.", "shortest_distance_across_A": "The shortest distance between an atom of the substrate and one of the film.", "interface_dipole_eV": "How far joining raises the film's levels against the substrate's, from where a common vacuum level puts them."}, "search": ["the learned potential PET-MAD, with D3's dispersion, relaxed 32 placings, and has a work of separation of 2.11 J/m² for this one", "AlInP₂ ends, before relaxing and in one cell of its face, in AlInP₂, AlInP₂ at 2.1 Å", "ZrB₂ ends, before relaxing and in one cell of its face, in B, Zr at 0.4 Å, B at 0.7 Å, B at 2.2 Å", "AlInP₂'s indices are on its ordered cell's axes, and its (112) is the (110) face of its parent zincblende"], "other_endings": [], "bonding": "shortest distance across 1.96 Å (B–P, the film's atom first); contacts within 1.17 times their covalent radii and 0.7 Å of both atoms' shortest: B–P 2.2 per nm² at 1.96–2.00 Å, B–Al 2.2 per nm² at 2.17–2.36 Å, B–In 3.3 per nm² at 2.25–2.64 Å, Zr–P 2.2 per nm² at 2.67–2.68 Å, Zr–Al 1.1 per nm² at 2.93 Å, Zr–In 1.1 per nm² at 3.03 Å", "structure": {"cell_A": [[5.656, 8.022, 0.0], [-5.656, 8.022, 0.0], [0.0, 0.0, 43.2]], "symbols": "P In Al P P In Al P P In Al P P In Al P P In Al P P In Al P P In Al P P In Al P P In Al P P In Al P P In Al P P In Al P P In Al P P In Al P P In Al P P In Al P P In Al P P In Al P B Zr B B Zr B B Zr B B Zr B B Zr B B Zr B B Zr B B Zr B B Zr B B Zr B B Zr B B Zr B B Zr B B Zr B B Zr B B Zr B B Zr B B Zr B B Zr B B Zr B B Zr B B Zr B B Zr B B Zr B B Zr B B Zr B B Zr B B Zr B B Zr B B Zr B B Zr B B Zr B B Zr B B Zr B B Zr B B Zr B", "substrate_atoms": 72, "positions_from_the_learned_potential_A": [[-1.48, 13.87, 6.81], [-0.39, 7.99, 7.49], [-0.42, 11.93, 7.53], [-1.68, 10.06, 6.97], [1.39, 3.85, 9.01], [2.83, 5.94, 8.98], [-2.84, 9.97, 9.03], [-4.23, 8.04, 9.2], [-1.43, 9.88, 10.98], [-0.03, 3.96, 11.13], [-0.02, 7.96, 11.12], [4.2, 6.05, 11.15], [1.41, 7.88, 13.01], [-2.83, 9.97, 13.1], [2.83, 5.96, 13.1], [1.41, 4.05, 13.19], [-1.41, 13.9, 15.01], [-0.0, 7.98, 15.1], [-0.0, 3.97, 15.1], [-1.41, 10.07, 15.19], [1.41, 3.89, 17.02], [2.83, 5.98, 17.11], [-2.83, 9.99, 17.11], [-4.24, 8.08, 17.2], [-1.49, 9.92, 19.11], [0.09, 3.92, 19.19], [-0.08, 8.01, 19.03], [-1.37, 14.07, 19.17], [1.41, 7.89, 20.84], [-2.64, 10.05, 21.42], [2.78, 5.97, 20.98], [1.38, 4.03, 21.43], [3.99, 5.93, 22.95], [-5.4, 7.77, 23.17], [-0.43, 3.94, 23.16], [-0.85, 10.26, 23.45], [-1.48, 5.84, 6.81], [5.26, 7.99, 7.49], [-0.42, 3.91, 7.53], [3.98, 10.06, 6.97], [1.39, 11.87, 9.01], [-2.83, 5.94, 8.98], [2.82, 9.97, 9.03], [1.42, 8.04, 9.2], [4.22, 9.88, 10.98], [-0.03, 11.98, 11.13], [-0.02, 15.98, 11.12], [-1.46, 6.05, 11.15], [-4.24, 7.88, 13.01], [2.83, 9.97, 13.1], [-2.83, 5.96, 13.1], [1.41, 12.07, 13.19], [-1.41, 5.88, 15.01], [-0.0, 16.0, 15.1], [-0.0, 11.99, 15.1], [-1.41, 2.05, 15.19], [1.41, 11.91, 17.02], [-2.83, 5.98, 17.11], [2.83, 9.99, 17.11], [1.41, 8.08, 17.2], [4.24, 9.91, 19.05], [-0.01, 11.95, 19.09], [0.0, 16.04, 19.12], [-1.34, 6.03, 19.13], [-4.18, 8.0, 21.0], [2.77, 9.99, 21.11], [-2.83, 6.05, 20.93], [1.46, 12.16, 21.13], [-1.7, 5.94, 22.92], [0.46, 7.33, 23.03], [0.13, 12.48, 23.09], [4.08, 9.74, 23.31], [3.1, 9.62, 36.39], [2.43, 12.1, 36.14], [-1.11, 2.58, 35.93], [-0.15, 1.9, 34.39], [2.91, 9.75, 33.99], [2.21, 12.25, 33.68], [-2.51, 3.57, 32.22], [-0.38, 2.06, 31.87], [2.67, 9.92, 31.51], [3.61, 9.26, 30.08], [2.89, 11.77, 29.72], [-0.64, 2.23, 29.36], [1.24, 10.94, 27.92], [3.38, 9.43, 27.56], [2.68, 11.95, 27.22], [-2.04, 3.29, 25.8], [1.05, 11.07, 25.47], [3.14, 9.69, 25.07], [0.27, 13.63, 36.39], [5.26, 8.09, 36.14], [-3.94, 6.59, 35.93], [-2.98, 5.91, 34.39], [0.08, 13.77, 33.99], [5.04, 8.24, 33.68], [-5.34, 7.58, 32.22], [-3.21, 6.07, 31.87], [-0.16, 13.93, 31.51], [0.78, 13.27, 30.08], [0.06, 15.78, 29.71], [-3.47, 6.25, 29.36], [4.07, 6.92, 27.9], [0.53, 13.44, 27.58], [5.47, 7.91, 27.18], [-4.88, 7.22, 25.69], [3.85, 7.03, 25.4], [0.36, 13.47, 25.17], [-0.67, 4.28, 36.39], [-1.34, 6.75, 36.14], [0.77, 5.25, 35.93], [1.73, 4.57, 34.39], [-0.86, 4.41, 33.99], [-1.56, 6.91, 33.68], [-0.63, 6.25, 32.22], [1.5, 4.74, 31.87], [-1.1, 4.57, 31.51], [-0.16, 3.91, 30.08], [-0.88, 6.43, 29.72], [1.25, 4.92, 29.36], [-2.53, 5.59, 27.92], [-0.4, 4.09, 27.62], [-1.12, 6.59, 27.22], [-0.14, 5.91, 25.83], [-2.72, 5.74, 25.37], [-0.55, 4.25, 25.28], [-3.5, 8.29, 36.39], [1.49, 2.74, 36.14], [-2.06, 9.26, 35.93], [-1.09, 8.58, 34.39], [-3.69, 8.42, 33.99], [1.27, 2.9, 33.68], [-3.46, 10.26, 32.22], [-1.33, 8.75, 31.87], [-3.93, 8.59, 31.51], [-2.99, 7.92, 30.08], [-3.71, 10.44, 29.71], [-1.58, 8.93, 29.35], [0.3, 1.58, 27.91], [-3.26, 8.09, 27.58], [1.72, 2.59, 27.2], [-3.03, 9.92, 25.73], [0.12, 1.76, 25.46], [-3.5, 8.28, 25.17], [1.21, 6.95, 36.39], [0.55, 9.42, 36.14], [2.66, 7.93, 35.93], [3.62, 7.25, 34.39], [1.03, 7.08, 33.99], [0.33, 9.58, 33.68], [1.26, 8.92, 32.22], [3.39, 7.41, 31.87], [0.79, 7.25, 31.51], [1.72, 6.59, 30.08], [1.01, 9.1, 29.72], [3.13, 7.59, 29.35], [-0.65, 8.26, 27.91], [1.48, 6.77, 27.58], [0.79, 9.27, 27.19], [1.75, 8.62, 25.72], [-0.88, 8.4, 25.45], [1.21, 6.96, 25.16], [-1.62, 10.96, 36.39], [3.38, 5.41, 36.14], [-0.17, 11.94, 35.93], [0.79, 11.26, 34.39], [-1.8, 11.09, 33.99], [3.15, 5.57, 33.68], [-1.57, 12.93, 32.22], [0.56, 11.42, 31.87], [-2.04, 11.26, 31.51], [-1.11, 10.6, 30.08], [-1.82, 13.11, 29.71], [0.3, 11.6, 29.36], [2.18, 4.26, 27.89], [-1.35, 10.75, 27.58], [3.6, 5.24, 27.18], [-1.1, 12.56, 25.78], [1.98, 4.42, 25.38], [-1.65, 10.92, 25.12]], "relaxed_positions_A": [[-1.48, 13.87, 6.81], [-0.39, 7.99, 7.49], [-0.42, 11.93, 7.53], [-1.68, 10.06, 6.97], [1.39, 3.85, 9.01], [2.83, 5.94, 8.98], [-2.84, 9.97, 9.03], [-4.23, 8.04, 9.2], [-1.43, 9.88, 10.98], [-0.03, 3.96, 11.13], [-0.02, 7.96, 11.12], [4.2, 6.05, 11.15], [1.41, 7.88, 13.01], [-2.83, 9.97, 13.1], [2.83, 5.96, 13.1], [1.41, 4.05, 13.19], [-1.41, 13.9, 15.01], [0.0, 7.98, 15.1], [0.0, 3.97, 15.1], [-1.41, 10.07, 15.19], [1.41, 3.89, 17.02], [2.83, 5.98, 17.11], [-2.83, 9.99, 17.11], [-4.24, 8.08, 17.2], [-1.46, 9.93, 19.09], [0.11, 3.92, 19.21], [-0.07, 8.01, 19.04], [-1.36, 14.07, 19.16], [1.4, 7.87, 20.87], [-2.61, 10.06, 21.4], [2.82, 5.99, 21.0], [1.41, 4.03, 21.46], [4.13, 6.08, 22.92], [-5.17, 7.83, 23.22], [-0.44, 3.89, 23.16], [-0.89, 10.3, 23.47], [-1.48, 5.84, 6.81], [5.26, 7.99, 7.49], [-0.42, 3.91, 7.53], [3.98, 10.06, 6.97], [1.39, 11.87, 9.01], [-2.83, 5.94, 8.98], [2.82, 9.97, 9.03], [1.42, 8.04, 9.2], [4.22, 9.88, 10.98], [-0.03, 11.98, 11.13], [-0.02, 15.98, 11.12], [-1.46, 6.05, 11.15], [-4.24, 7.88, 13.01], [2.83, 9.97, 13.1], [-2.83, 5.96, 13.1], [1.41, 12.07, 13.19], [-1.41, 5.88, 15.01], [0.0, 16.0, 15.1], [0.0, 11.99, 15.1], [-1.41, 2.05, 15.19], [1.41, 11.91, 17.02], [-2.83, 5.98, 17.11], [2.83, 9.99, 17.11], [1.41, 8.08, 17.2], [4.24, 9.92, 19.06], [0.02, 11.96, 19.11], [0.0, 16.04, 19.12], [-1.32, 6.02, 19.12], [-4.12, 8.0, 20.96], [2.8, 9.95, 21.14], [-2.81, 6.04, 20.93], [1.49, 12.14, 21.15], [-1.7, 5.88, 22.93], [0.47, 7.23, 23.05], [0.12, 12.5, 23.07], [4.08, 9.7, 23.34], [3.07, 9.63, 36.42], [2.4, 12.1, 36.16], [-1.14, 2.58, 35.95], [-0.18, 1.9, 34.42], [2.88, 9.76, 34.01], [2.18, 12.26, 33.7], [-2.54, 3.58, 32.25], [-0.42, 2.07, 31.89], [2.64, 9.93, 31.53], [3.58, 9.27, 30.1], [2.86, 11.77, 29.75], [-0.66, 2.23, 29.39], [1.21, 10.94, 27.93], [3.35, 9.44, 27.56], [2.65, 11.95, 27.24], [-2.08, 3.31, 25.81], [1.01, 11.08, 25.48], [3.09, 9.72, 25.08], [0.24, 13.64, 36.42], [5.23, 8.09, 36.16], [-3.97, 6.6, 35.95], [-3.01, 5.92, 34.42], [0.05, 13.77, 34.01], [5.01, 8.25, 33.7], [-5.37, 7.59, 32.25], [-3.24, 6.08, 31.89], [-0.19, 13.94, 31.53], [0.75, 13.28, 30.1], [0.03, 15.79, 29.74], [-3.49, 6.26, 29.39], [4.04, 6.93, 27.92], [0.51, 13.43, 27.61], [5.44, 7.9, 27.2], [-4.91, 7.2, 25.77], [3.81, 7.04, 25.38], [0.31, 13.5, 25.2], [-0.71, 4.28, 36.42], [-1.37, 6.76, 36.16], [0.74, 5.26, 35.95], [1.7, 4.58, 34.42], [-0.89, 4.41, 34.01], [-1.59, 6.91, 33.7], [-0.66, 6.25, 32.25], [1.47, 4.74, 31.89], [-1.13, 4.58, 31.53], [-0.19, 3.92, 30.1], [-0.91, 6.44, 29.75], [1.23, 4.93, 29.38], [-2.56, 5.6, 27.94], [-0.42, 4.1, 27.64], [-1.16, 6.59, 27.23], [-0.18, 5.91, 25.87], [-2.76, 5.74, 25.4], [-0.61, 4.28, 25.3], [-3.53, 8.29, 36.42], [1.46, 2.74, 36.16], [-2.09, 9.27, 35.95], [-1.13, 8.59, 34.42], [-3.72, 8.42, 34.01], [1.24, 2.9, 33.7], [-3.49, 10.26, 32.25], [-1.36, 8.75, 31.89], [-3.96, 8.59, 31.53], [-3.02, 7.93, 30.1], [-3.73, 10.44, 29.75], [-1.61, 8.93, 29.38], [0.26, 1.59, 27.93], [-3.3, 8.1, 27.57], [1.69, 2.59, 27.23], [-3.08, 9.94, 25.74], [0.07, 1.79, 25.48], [-3.55, 8.28, 25.12], [1.18, 6.96, 36.42], [0.52, 9.43, 36.16], [2.63, 7.93, 35.95], [3.59, 7.25, 34.42], [0.99, 7.09, 34.01], [0.29, 9.59, 33.7], [1.23, 8.93, 32.25], [3.36, 7.42, 31.89], [0.75, 7.25, 31.53], [1.69, 6.59, 30.1], [0.98, 9.1, 29.74], [3.1, 7.59, 29.38], [-0.68, 8.27, 27.92], [1.45, 6.77, 27.58], [0.76, 9.27, 27.2], [1.73, 8.61, 25.76], [-0.92, 8.41, 25.44], [1.18, 6.96, 25.17], [-1.65, 10.97, 36.42], [3.35, 5.42, 36.16], [-0.2, 11.94, 35.95], [0.76, 11.26, 34.42], [-1.83, 11.1, 34.01], [3.12, 5.58, 33.7], [-1.6, 12.94, 32.25], [0.53, 11.43, 31.89], [-2.07, 11.27, 31.53], [-1.14, 10.6, 30.1], [-1.85, 13.11, 29.74], [0.28, 11.6, 29.38], [2.16, 4.26, 27.92], [-1.38, 10.76, 27.58], [3.57, 5.25, 27.2], [-1.13, 12.57, 25.81], [1.92, 4.43, 25.43], [-1.71, 10.94, 25.13]], "largest_force_eV_per_A": 0.038}, "run_times": ["structure search with the learned potential PET-MAD and D3 (180 atoms): 478 s on 16 vCPUs (AMD EPYC).", "r²SCAN+rVV10 potentials and edges of a bulk crystal in our DFT code (4 atoms): 5 s on 16 vCPUs (AMD EPYC).", "HSE06 band edges of a bulk crystal in our DFT code (4 atoms): 7 s on 16 vCPUs (AMD EPYC).", "r²SCAN+rVV10 relaxation of a slab in our DFT code, 3 runs (72 to 180 atoms): 224 to 295 s each on 16 vCPUs (Intel Xeon).", "r²SCAN+rVV10 single point of a slab in our DFT code, 3 runs (72 to 180 atoms): 64 to 970 s each on 16 vCPUs (Intel Xeon)."]}